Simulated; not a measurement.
{"property": "how strain changes a point defect's energies", "host": "polar Hf0.5Zr0.5O2 with its cations ordered", "formula": "HfZrO4", "defect": "Mg on a site of Hf paired with N on a site of O", "symbol": "Mg_Hf–N_O", "method": "Plane-wave PAW DFT, in a supercell of 144 sites with one k-point away from Γ, Gaussian smearing of 0.01 eV and no symmetry, at 0 K and without vibrations, dispersion or spin–orbit coupling. Each charge starts from its own lowest site, structure and spin, which a search of many sites, rebonded shapes and random moves had found in r²SCAN and HSE06, without strain and with an older build. HSE06 relaxed the atoms to 0.005 eV/Å without strain, and to 0.01 at each strain of the series. DD-r²SCAN and r²SCAN each moved the atoms again, without strain. Each method has its own lattice and elastic constants, and its cutoff's middle is 510 eV in HSE06, 570 eV in DD-r²SCAN and 570 eV in r²SCAN. DD-r²SCAN is a dielectric-dependent global hybrid on r²SCAN, whose 20.5% of exact exchange is the inverse of r²SCAN's optical permittivity. Each relaxed cell was searched for lower electronic states, with an open shell's net spin held. A strained one starts from the unstrained structure and magnetic order, so another form may come lower under strain. Dipoles come from the stress less the perfect supercell's, averaged over the defect's own symmetry. Charged formation energies have Kumagai and Oba's correction, with r²SCAN's static permittivity and its slope in the strain. Their dipoles take the band edge's own slope, in place of the program's estimated offset.", "known_error": "Against measurements, and as a share of their mean size, HSE06 missed the volumes of 12 dopants in Si, Ge, GaAs and diamond by 20% on average, the pressure shifts of 16 levels in Si, Ge, GaAs and InP by 19%, and the traceless dipoles of 6 defects in Si and diamond by 26%, with every clear sign right. Most of those levels' shifts are largely the band's own. No other host was checked, and so no oxide or nitride.", "definitions": "Strain and stress are positive in tension. The conventional cell's a lies along x and its b in the plane of x and y, and tensors are listed as xx, yy, zz, yz, xz and xy. The elastic dipole is minus the formation energy's slope in the strain, with the atoms' chemical potentials fixed. The relaxation volume is that energy's slope in the pressure, where 1 Å³ is 6.24 meV/GPa. It's the crystal's change of volume at a fixed number of sites. An atom's listed neighbours are only its nearest, and may leave out bonds that are over about a tenth longer. A charged defect's values depend on where its electrons go, and have the Fermi level tied to the valence band's top unless they name the conduction band. Where a strain splits either edge, dipoles and slopes take its mean, while the series takes the highest valence state and the lowest conduction one. Under biaxial strain the crystal is a film on the named plane with a free face, and under uniaxial stress a bar along the named direction with free sides, both by linear elasticity. The values hold only for the printed form and its copies under the host's symmetry. Any form on an unlike site or along an unlike bond wasn't strained, though it can lie close in energy and have slopes of the other sign.", "notes": ["By the search it can also take the charge -3, -1 and 0, at which it wasn't strained.", "All the methods share a supercell and k-point that needn't have the host's symmetry. Where an unpaired electron has nearly equal orbitals to choose from, that can pick one or turn the dipole."], "host_crystal": {"space_group": "Pc", "a_b_c_Å": {"HSE06": [5.256, 5.046, 5.072], "DD-r²SCAN": [5.242, 5.034, 5.059], "r²SCAN": [5.265, 5.051, 5.078]}, "β_in_HSE06_degrees": 90.2, "volume_per_atom_Å3": {"HSE06": 11.21, "DD-r²SCAN": 11.13, "r²SCAN": 11.25}, "bulk_modulus_GPa": {"HSE06": 215, "DD-r²SCAN": 227, "r²SCAN": 214}, "elastic_constants_in_HSE06_GPa": {"C11": 370, "C12": 141, "C13": 105, "C22": 415, "C23": 132, "C25": 3, "C33": 406, "C35": 3, "C44": 95, "C46": -2, "C55": 88, "C66": 130}, "band_gap_eV": {"HSE06": 5.63, "DD-r²SCAN": 6.36, "r²SCAN": 4.47}, "gap_under_pressure_meV_per_GPa": {"HSE06": 10.9, "DD-r²SCAN": 13.5, "r²SCAN": 13.0}, "dipole_to_add_per_unit_charge_for_the_conduction_band_in_HSE06_eV": [-0.3, 3.6, 4.3, 0.0, 0.6, 0.0]}, "states": [{"charge": 3, "net_spin_μB": 0, "structure_in_HSE06": {"point_group_within_0.1_Å": "1", "in_words": "One Mg has 6 O at 1.90 to 2.27 Å, and lies 0.74 Å from a site of Hf, which in the perfect crystal has 7 neighbours at a mean 2.15 Å. One N lies between the sites, with 2 O at 1.24 Å. A site of O, which in the perfect crystal has 3 neighbours at a mean 2.11 Å, is empty, with 1 Hf at 2.29 Å, 1 Zr at 2.37 Å and 1 Mg at 2.67 Å from its middle. The host's other largest moves are O by 0.84 Å, O by 0.51 Å and O by 0.31 Å.", "nearest_atoms_Å": ["N 0.01 0.92 0.38", "Mg -0.96 -1.32 0.17", "O -0.90 0.76 -0.45", "O -0.23 0.39 1.48", "O -2.24 -1.69 1.53", "O 0.38 -1.87 -1.13", "O -2.44 -1.69 -1.11", "O 0.47 -1.99 1.50", "Hf 1.95 2.29 0.27", "Zr 1.60 -0.74 -2.51", "O -2.31 3.14 -1.04"]}, "Bader_charges_and_volumes_in_HSE06": "Mg +1.75 e and 4.5 Å³; N +0.47 e and 8.0 Å³; the perfect host's Hf +2.78 e and 9.7 Å³; the perfect host's O -1.38 e and 11.9 Å³; the perfect host's Zr +2.74 e and 9.8 Å³", "elastic_dipole_eV": {"HSE06": [10.6, 7.3, 11.8, 4.7, -4.4, -1.7], "DD-r²SCAN": [10.1, 6.4, 11.3, 4.5, -4.8, -1.8], "r²SCAN": [9.9, 6.9, 10.9, 4.1, -4.5, -1.3]}, "relaxation_volume_Å3": {"HSE06": 7.6, "DD-r²SCAN": 6.7, "r²SCAN": 7.1}, "relaxation_volume_with_the_Fermi_level_at_the_conduction_band_Å3": {"HSE06": 12.8, "DD-r²SCAN": 13.2, "r²SCAN": 13.3}, "slopes_of_the_formation_energy": {"meV_per_%_of_biaxial_strain": {"(0 0 1)": {"HSE06": -111, "DD-r²SCAN": -98, "r²SCAN": -102}}, "meV_per_%_of_strain_under_uniaxial_stress": {"[1 0 0]": {"HSE06": -65, "DD-r²SCAN": -61, "r²SCAN": -58}}}}, {"charge": 2, "net_spin_μB": 1, "structure_in_HSE06": {"point_group_within_0.04_Å": "1", "in_words": "One Mg has 5 O at 1.93 to 2.09 Å and 1 N at 2.29 Å, and lies 0.56 Å from a site of Hf, which in the perfect crystal has 7 neighbours at a mean 2.15 Å. One N lies between the sites, with 2 O at 1.33 to 1.35 Å, 1 Mg at 2.29 Å and 1 Hf at 2.31 Å. A site of O, which in the perfect crystal has 3 neighbours at a mean 2.11 Å, is empty, with 1 Hf at 2.25 Å, 1 Zr at 2.36 Å and 1 Mg at 2.56 Å from its middle. The host's other largest moves are O by 0.71 Å and O by 0.38 Å. The largest moments, in μB, are 0.51 on N, 0.21 on O and 0.14 on O.", "nearest_atoms_Å": ["N 0.05 0.84 0.37", "Mg -0.97 -1.20 0.18", "O -1.05 0.81 -0.37", "O -0.25 0.46 1.63", "O -2.27 -1.72 1.51", "O 0.33 -1.93 -1.13", "O -2.45 -1.74 -1.11", "O 0.43 -2.03 1.49", "Hf 1.90 2.21 0.28", "Zr 1.55 -0.79 -2.50"]}, "Bader_charges_and_volumes_in_HSE06": "Mg +1.76 e and 4.5 Å³; N +0.09 e and 9.2 Å³", "elastic_dipole_eV": {"HSE06": [4.2, 5.0, 6.0, 4.9, -4.5, 0.3], "DD-r²SCAN": [3.6, 4.5, 5.6, 4.8, -4.7, 0.5], "r²SCAN": [3.8, 5.0, 5.7, 4.4, -4.5, 0.3]}, "relaxation_volume_Å3": {"HSE06": 3.8, "DD-r²SCAN": 3.3, "r²SCAN": 3.6}, "relaxation_volume_with_the_Fermi_level_at_the_conduction_band_Å3": {"HSE06": 7.3, "DD-r²SCAN": 7.6, "r²SCAN": 7.8}, "slopes_of_the_formation_energy": {"meV_per_%_of_biaxial_strain": {"(0 0 1)": {"HSE06": -58, "DD-r²SCAN": -47, "r²SCAN": -53}}, "meV_per_%_of_strain_under_uniaxial_stress": {"[1 0 0]": {"HSE06": -17, "DD-r²SCAN": -12, "r²SCAN": -12}}}}], "levels": [{"transition": "(+3/+2)", "above_the_valence_band_eV": {"HSE06": 1.35, "DD-r²SCAN": 1.51, "r²SCAN": 0.57}, "growth_of_its_distance_from_the_valence_band_meV_per_GPa": {"HSE06": -24, "DD-r²SCAN": -22, "r²SCAN": -21}, "growth_of_its_distance_from_the_conduction_band_meV_per_GPa": {"HSE06": 34, "DD-r²SCAN": 35, "r²SCAN": 34}}], "agreement_of_the_methods": "Each of the defect's volumes and slopes has 3 methods. Of the 10 that aren't close to zero, they agree on every sign, and their range is a median 11% of the largest size. They agree on the order of the charges' volumes.", "series_in_HSE06": {"hydrostatic_pressure": {"volume_change_%": [-1.5, 0.0, 1.5], "pressure_GPa": [3.38, 0.0, -3.06], "band_gap_eV": [5.668, 5.627, 5.598], "charge_+3": {"change_in_formation_energy_meV": [140, 0, -161], "the_same_at_the_conduction_band_meV": [264, 0, -247], "mean_distance_from_Mg_to_its_4_nearest_O_Å": [1.962, 1.976, 1.989], "mean_distance_from_N_to_its_2_nearest_O_Å": [1.242, 1.242, 1.242]}, "charge_+2": {"change_in_formation_energy_meV": [69, 0, -86], "the_same_at_the_conduction_band_meV": [152, 0, -144], "mean_distance_from_Mg_to_its_5_nearest_O_Å": [2.016, 2.026, 2.036], "mean_distance_from_N_to_its_2_nearest_O_Å": [1.336, 1.337, 1.337]}, "(+3/+2)_above_the_valence_band_eV": [1.278, 1.349, 1.423]}, "biaxial_strain_on_(0 0 1)": {"strain_%": [-2.0, -1.0, 0.0, 1.0, 2.0], "stress_GPa": [-10.21, -4.89, 0.0, 4.36, 8.01], "volume_change_per_unit_strain": 1.42, "band_gap_eV": [5.648, 5.638, 5.627, 5.625, 5.643], "rise_of_the_valence_top_beyond_its_mean_slope_meV": [0, -1, 0, -4, -19], "charge_+3": {"change_in_formation_energy_meV": [179, 96, 0, -120, -274], "the_same_at_the_conduction_band_meV": [243, 130, 0, -125, -225], "mean_distance_from_Mg_to_its_4_nearest_O_Å": [1.951, 1.964, 1.976, 1.988, 2.0], "mean_distance_from_N_to_its_2_nearest_O_Å": [1.242, 1.242, 1.242, 1.242, 1.242]}, "charge_+2": {"change_in_formation_energy_meV": [72, 45, 0, -71, -170], "the_same_at_the_conduction_band_meV": [114, 68, 0, -74, -138], "mean_distance_from_Mg_to_its_5_nearest_O_Å": [2.004, 2.015, 2.026, 2.038, 2.051], "mean_distance_from_N_to_its_2_nearest_O_Å": [1.336, 1.336, 1.337, 1.337, 1.337]}, "(+3/+2)_above_the_valence_band_eV": [1.242, 1.298, 1.349, 1.398, 1.452]}, "uniaxial_stress_along_[1 0 0]": {"strain_%": [-1.0, 0.0, 1.0], "stress_GPa": [-3.24, 0.0, 2.98], "volume_change_per_unit_strain": 0.55, "band_gap_eV": [5.607, 5.627, 5.648], "charge_+3": {"change_in_formation_energy_meV": [63, 0, -66], "the_same_at_the_conduction_band_meV": [4, 0, -2], "mean_distance_from_Mg_to_its_4_nearest_O_Å": [1.97, 1.976, 1.981], "mean_distance_from_N_to_its_2_nearest_O_Å": [1.242, 1.242, 1.243]}, "charge_+2": {"change_in_formation_energy_meV": [16, 0, -19], "the_same_at_the_conduction_band_meV": [-24, 0, 24], "mean_distance_from_Mg_to_its_5_nearest_O_Å": [2.023, 2.026, 2.03], "mean_distance_from_N_to_its_2_nearest_O_Å": [1.336, 1.337, 1.337]}, "(+3/+2)_above_the_valence_band_eV": [1.302, 1.349, 1.396]}}, "run_times": ["HSE06 relaxation and search for lower states of the perfect supercell, in the DFT code (144 atoms): 38 s on one H100.", "HSE06 relaxation and search for lower states, in the DFT code, 2 runs (144 atoms): 43 to 47 s each on one H100.", "HSE06 relaxations and searches for lower states under strain of the perfect supercell, in the DFT code, 2 runs (144 atoms): 71 to 140 s each on one H200.", "HSE06 relaxations and searches for lower states under strain of the perfect supercell, in the DFT code (144 atoms): 72 s on one H100.", "HSE06 relaxations and searches for lower states under strain, in the DFT code, 2 runs (144 atoms): 257 to 280 s each on one H100.", "DD-r²SCAN relaxation and search for lower states of the perfect supercell, in the DFT code (144 atoms): 51 s on one H100.", "DD-r²SCAN relaxation and search for lower states, in the DFT code, 2 runs (144 atoms): 43 to 66 s each on one H100.", "r²SCAN relaxation and search for lower states of the perfect supercell, in the DFT code (144 atoms): 185 s on 8 vCPUs (AMD EPYC).", "r²SCAN relaxation and search for lower states, in the DFT code, 2 runs (144 atoms): 355 to 980 s each on 8 vCPUs (Intel Xeon)."]}